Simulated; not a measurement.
{"material": "P6₃/mmc MoS₂(0001) on P-4m2 AlGaAs₂(112) [zincblende (110)]", "family": "junctions of semiconductors and insulators", "design": {"substrate": "AlGaAs2", "film": "MoS2", "fit": 1}, "method": "One abrupt interface between two stoichiometric slabs in vacuum, at 0 K, with the film strained to the substrate. Indices are on the axes of each space group's standard setting. Each crystal was relaxed beforehand in r²SCAN+rVV10 in VASP. The learned potential PET-MAD ranked its faces and endings, and with D3 chose the arrangement, and but for magnetic metals and some other magnets set the film's thinning and inner displacements and each slab's far face, which DFT holds as they are. r²SCAN+rVV10 in our DFT code (PAW, 480 eV, dipole correction) relaxed up to 6 Å on each side of the interface, and the same atoms of each slab alone, for up to three pairs of endings. The values are those of the pair with the highest work of separation less the cost of its two cuts, which is the potential's less what the bare slabs gain in DFT. Band edges are those of the unstrained bulk crystals in HSE06, plus any spin–orbit shift from r²SCAN in VASP, lined up by the atoms' potentials in each slab's middle, and followed to the interface along any field there.", "check_against_measurements": {"summary": "The valence offsets were compared with published measurements on 103 pairs, whatever face was measured, and the conduction offsets on 40, many of them derived from measured gaps. They were 0.91 and 0.93 eV off (root mean square). Half of the valence offsets were within 0.38 eV, but 19 missed by over 1 eV, and the worst by 3.9 eV. Sorted afterwards, those with a face that is said to be made neutral by a partly filled plane, or with a warning of a field, did no better than predicting no change, and those with a gap of over 6 eV were about 1.2 eV off. The work and the dipole are unchecked. About a fifth of the library was added after this comparison: most of its magnets, ordered alloys and semimetals, every crystal of over 24 atoms, and those with Pr, Nd or a noble gas.", "properties": {"valence offset": {"bar": "missed, with a mean error in a change of 0.92 eV, against a bar of 0.35 and 1.76 for predicting no change", "least_change_taken_as_resolved": "0.95 eV"}, "conduction offset": {"bar": "missed, with a mean error in a change of 0.70 eV, against a bar of 0.35 and 1.42 for predicting no change", "least_change_taken_as_resolved": "0.95 eV"}}}, "warnings": ["AlGaAs₂ is a small ordered cell, which stands for a crystal whose mixed atoms are usually disordered. Its gap and band edges may differ from a random one's by a few tenths of an eV.", "Nothing tests how far the two crystals would react in time, or whether this interface could be grown. Other faces, endings or oxygen contents can give very different values."], "substrate": {"formula": "AlGaAs2", "space_group": "P-4m2", "lattice_lengths_A": [3.996, 3.996, 5.672], "face": "(112)", "cells_in_the_ending": 1, "outer_planes_before_relaxing": "AlGaAs₂, AlGaAs₂ at 2.0 Å", "on_the_relaxed_bare_face": "each element's outermost atom lies at a depth of 0.0 Å for As, 0.7 Å for Ga and 0.7 Å for Al", "hse06_gap_eV": 1.75, "r2scan_rvv10_gap_without_spin_orbit_coupling_eV": 1.46, "spin_orbit_coupling_included": true, "bare_ionisation_energy_eV": 5.47, "bare_electron_affinity_eV": 3.72}, "film": {"formula": "MoS2", "space_group": "P6_3/mmc", "lattice_lengths_A": [3.175, 3.175, 12.402], "face": "(0001)", "cells_in_the_ending": 1, "outer_planes_before_relaxing": "S, Mo at 1.6 Å", "on_the_relaxed_bare_face": "each element's outermost atom lies at a depth of 0.0 Å for S and 1.5 Å for Mo", "note": "The lattice lengths are the unstrained crystal's, and the bare levels the strained film's.", "hse06_gap_eV": 1.45, "r2scan_rvv10_gap_without_spin_orbit_coupling_eV": 1.01, "spin_orbit_coupling_included": true, "bare_ionisation_energy_eV": 5.82, "bare_electron_affinity_eV": 4.37}, "fit": "10 cells of MoS₂(0001) on 2 of AlGaAs₂(112), with [1-100] along [1-10], in 90.5 Å² and 208 atoms; the film is strained by +2.8% and +0.9% in the plane and −0.4% along its normal", "values": {"valence_offset_eV": -0.23, "conduction_offset_eV": -0.53, "work_of_separation_J_per_m2": 0.25, "shortest_distance_across_A": 3.43, "interface_dipole_eV": 0.12, "alignment": "staggered (type II), with the lower conduction edge in MoS₂ and the higher valence edge in AlGaAs₂"}, "standard_errors": {}, "definitions": {"valence_offset_eV": "The film's valence edge less the substrate's.", "conduction_offset_eV": "The film's conduction edge less the substrate's.", "work_of_separation_J_per_m2": "The energy to part the interface into two relaxed slabs, with the film still strained.", "shortest_distance_across_A": "The shortest distance between an atom of the substrate and one of the film.", "interface_dipole_eV": "How far joining raises the film's levels against the substrate's, from where a common vacuum level puts them."}, "search": ["the learned potential PET-MAD, with D3's dispersion, relaxed 32 placings, and has a work of separation of 0.24 J/m² for this one", "AlGaAs₂ ends, before relaxing and in one cell of its face, in AlGaAs₂, AlGaAs₂ at 2.0 Å", "MoS₂ ends, before relaxing and in one cell of its face, in S, Mo at 1.6 Å", "AlGaAs₂'s indices are on its ordered cell's axes, and its (112) is the (110) face of its parent zincblende"], "other_endings": [], "bonding": "shortest distance across 3.43 Å (S–As, the film's atom first); contacts within 1.17 times their covalent radii and 0.7 Å of both atoms' shortest: none", "structure": {"cell_A": [[5.651, 0.0, 0.0], [0.0, 16.013, 0.0], [0.0, 0.0, 60.48]], "symbols": "As Ga Al As As Ga Al As As Ga Al As As Ga Al As As Ga Al As As Ga Al As As Ga Al As As Ga Al As As Ga Al As As Ga Al As As Ga Al As As Ga Al As As Ga Al As As Ga Al As As Ga Al As As Ga Al As As Ga Al As As Ga Al As As Ga Al As As Ga Al As As Ga Al As As Ga Al As S Mo S S Mo S S Mo S S Mo S S Mo S S Mo S S Mo S S Mo S S Mo S S Mo S S Mo S S Mo S S Mo S S Mo S S Mo S S Mo S S Mo S S Mo S S Mo S S Mo S S Mo S S Mo S S Mo S S Mo S S Mo S S Mo S S Mo S S Mo S S Mo S S Mo S S Mo S S Mo S S Mo S S Mo S S Mo S S Mo S S Mo S S Mo S S Mo S S Mo S", "substrate_atoms": 88, "positions_from_the_learned_potential_A": [[4.04, 1.96, 7.71], [5.23, 3.95, 8.39], [5.23, 7.97, 8.38], [4.07, 5.96, 7.72], [1.42, 7.96, 9.95], [2.84, 1.95, 9.87], [2.84, 5.96, 9.84], [1.42, 3.96, 9.97], [4.21, 5.95, 11.91], [5.63, 7.95, 11.96], [5.64, 3.96, 11.96], [4.22, 1.96, 11.93], [1.41, 3.95, 13.94], [2.83, 5.95, 13.94], [2.83, 1.95, 13.94], [1.41, 7.96, 13.94], [4.24, 1.96, 15.94], [0.0, 3.96, 15.94], [0.0, 7.96, 15.94], [4.24, 5.96, 15.95], [1.41, 7.97, 17.94], [2.83, 1.96, 17.94], [2.83, 5.97, 17.94], [1.41, 3.97, 17.95], [4.24, 5.97, 19.94], [0.0, 7.98, 19.95], [0.0, 3.97, 19.95], [4.24, 1.97, 19.95], [1.41, 3.98, 21.95], [2.83, 5.98, 21.95], [2.83, 1.98, 21.95], [1.41, 7.99, 21.95], [4.22, 1.97, 23.95], [5.63, 3.98, 23.94], [5.64, 7.98, 23.93], [4.21, 5.98, 23.97], [1.43, 7.97, 25.92], [2.85, 1.97, 26.02], [2.84, 5.96, 26.03], [1.42, 3.97, 25.94], [4.07, 5.97, 28.15], [5.25, 15.99, 27.51], [5.26, 3.96, 27.54], [4.05, 1.96, 28.18], [4.04, 9.97, 7.71], [5.23, 11.96, 8.39], [5.23, 15.98, 8.38], [4.07, 13.96, 7.72], [1.42, 15.96, 9.95], [2.84, 9.96, 9.87], [2.84, 13.97, 9.84], [1.42, 11.97, 9.97], [4.21, 13.96, 11.91], [5.63, 15.96, 11.96], [5.64, 11.97, 11.96], [4.22, 9.97, 11.93], [1.41, 11.96, 13.94], [2.83, 13.96, 13.94], [2.83, 9.96, 13.94], [1.41, 15.96, 13.94], [4.24, 9.96, 15.94], [0.0, 11.97, 15.94], [0.0, 15.97, 15.94], [4.24, 13.97, 15.95], [1.41, 15.97, 17.94], [2.83, 9.97, 17.94], [2.83, 13.97, 17.94], [1.41, 11.98, 17.95], [4.24, 13.98, 19.94], [5.65, 15.98, 19.95], [0.0, 11.98, 19.95], [4.24, 9.98, 19.95], [1.41, 11.99, 21.95], [2.83, 13.99, 21.95], [2.83, 9.99, 21.95], [1.41, 15.99, 21.95], [4.22, 9.98, 23.95], [5.64, 11.99, 23.94], [5.64, 15.98, 23.93], [4.21, 13.99, 23.97], [1.43, 15.98, 25.92], [2.85, 9.98, 26.02], [2.84, 13.97, 26.03], [1.42, 11.98, 25.95], [4.07, 13.99, 28.15], [5.26, 7.98, 27.51], [5.27, 11.97, 27.55], [4.06, 9.96, 28.16], [1.7, 8.39, 52.77], [2.64, 6.78, 51.23], [1.7, 8.39, 49.69], [2.64, 6.79, 46.65], [1.69, 8.39, 45.1], [2.64, 6.79, 43.56], [1.69, 8.39, 40.47], [2.64, 6.79, 38.93], [1.69, 8.39, 37.39], [2.62, 6.79, 34.37], [1.67, 8.39, 32.84], [2.61, 6.8, 31.29], [1.7, 11.59, 52.77], [2.64, 9.99, 51.23], [1.7, 11.59, 49.69], [2.64, 9.99, 46.65], [1.69, 11.59, 45.1], [2.64, 9.99, 43.56], [1.69, 11.59, 40.47], [2.64, 9.99, 38.93], [1.69, 11.59, 37.39], [2.62, 9.99, 34.37], [1.67, 11.59, 32.83], [2.6, 9.99, 31.3], [4.52, 9.99, 52.77], [5.47, 8.39, 51.23], [4.52, 9.99, 49.69], [5.46, 8.39, 46.65], [4.52, 9.99, 45.1], [5.46, 8.39, 43.56], [4.52, 9.99, 40.47], [5.46, 8.39, 38.93], [4.52, 9.99, 37.39], [5.44, 8.39, 34.37], [4.49, 9.99, 32.82], [5.45, 8.39, 31.28], [1.7, 14.79, 52.77], [2.64, 13.19, 51.23], [1.7, 14.79, 49.69], [2.64, 13.19, 46.65], [1.69, 14.79, 45.1], [2.64, 13.19, 43.56], [1.69, 14.79, 40.47], [2.64, 13.19, 38.93], [1.69, 14.79, 37.39], [2.62, 13.2, 34.37], [1.68, 14.79, 32.82], [2.61, 13.18, 31.29], [4.52, 13.19, 52.77], [5.47, 11.59, 51.23], [4.52, 13.19, 49.69], [5.46, 11.59, 46.65], [4.52, 13.19, 45.1], [5.46, 11.59, 43.56], [4.52, 13.19, 40.47], [5.46, 11.59, 38.93], [4.52, 13.19, 37.39], [5.44, 11.6, 34.37], [4.5, 13.19, 32.82], [5.45, 11.59, 31.28], [1.7, 1.98, 52.77], [2.64, 0.38, 51.23], [1.7, 1.98, 49.69], [2.64, 0.38, 46.65], [1.69, 1.98, 45.1], [2.64, 0.38, 43.56], [1.69, 1.98, 40.47], [2.64, 0.38, 38.93], [1.69, 1.98, 37.39], [2.63, 0.38, 34.36], [1.69, 1.98, 32.82], [2.62, 0.37, 31.27], [4.52, 0.38, 52.77], [5.47, 14.79, 51.23], [4.52, 0.38, 49.69], [5.46, 14.79, 46.65], [4.52, 0.38, 45.1], [5.46, 14.79, 43.56], [4.52, 0.38, 40.47], [5.46, 14.79, 38.93], [4.52, 0.38, 37.39], [5.45, 14.8, 34.36], [4.5, 0.38, 32.82], [5.46, 14.8, 31.28], [1.7, 5.18, 52.77], [2.64, 3.58, 51.23], [1.7, 5.18, 49.69], [2.64, 3.58, 46.65], [1.69, 5.18, 45.1], [2.64, 3.58, 43.56], [1.69, 5.18, 40.47], [2.64, 3.58, 38.93], [1.69, 5.18, 37.39], [2.63, 3.59, 34.36], [1.68, 5.19, 32.82], [2.63, 3.59, 31.27], [4.52, 3.58, 52.77], [5.47, 1.98, 51.23], [4.52, 3.58, 49.69], [5.46, 1.98, 46.65], [4.52, 3.58, 45.1], [5.46, 1.98, 43.56], [4.52, 3.58, 40.47], [5.46, 1.98, 38.93], [4.52, 3.58, 37.39], [5.45, 1.99, 34.36], [4.51, 3.58, 32.82], [5.46, 1.98, 31.29], [4.52, 6.79, 52.77], [5.47, 5.18, 51.23], [4.52, 6.79, 49.69], [5.46, 5.18, 46.65], [4.52, 6.79, 45.1], [5.46, 5.19, 43.56], [4.52, 6.79, 40.47], [5.46, 5.18, 38.93], [4.52, 6.79, 37.39], [5.45, 5.19, 34.36], [4.5, 6.79, 32.82], [5.46, 5.18, 31.28]], "relaxed_positions_A": [[4.04, 1.96, 7.71], [5.23, 3.95, 8.39], [5.23, 7.97, 8.38], [4.07, 5.96, 7.72], [1.42, 7.96, 9.95], [2.84, 1.95, 9.87], [2.84, 5.96, 9.84], [1.42, 3.96, 9.97], [4.21, 5.95, 11.91], [5.63, 7.95, 11.96], [5.64, 3.96, 11.96], [4.22, 1.96, 11.93], [1.41, 3.95, 13.94], [2.83, 5.95, 13.94], [2.83, 1.95, 13.94], [1.41, 7.96, 13.94], [4.24, 1.96, 15.94], [0.0, 3.96, 15.94], [0.0, 7.96, 15.94], [4.24, 5.96, 15.95], [1.41, 7.97, 17.94], [2.83, 1.96, 17.94], [2.83, 5.97, 17.94], [1.41, 3.97, 17.95], [4.24, 5.97, 19.94], [0.0, 7.98, 19.95], [0.0, 3.97, 19.95], [4.24, 1.97, 19.95], [1.41, 3.98, 21.95], [2.83, 5.98, 21.95], [2.83, 1.98, 21.95], [1.41, 7.99, 21.95], [4.22, 1.97, 23.96], [5.64, 3.98, 23.93], [5.64, 7.98, 23.93], [4.21, 5.98, 23.97], [1.43, 7.97, 25.93], [2.85, 1.97, 26.02], [2.84, 5.97, 26.03], [1.42, 3.97, 25.94], [4.07, 5.97, 28.15], [5.25, 15.99, 27.52], [5.25, 3.96, 27.52], [4.04, 1.97, 28.18], [4.04, 9.97, 7.71], [5.23, 11.96, 8.39], [5.23, 15.98, 8.38], [4.07, 13.96, 7.72], [1.42, 15.96, 9.95], [2.84, 9.96, 9.87], [2.84, 13.97, 9.84], [1.42, 11.97, 9.97], [4.21, 13.96, 11.91], [5.63, 15.96, 11.96], [5.64, 11.97, 11.96], [4.22, 9.97, 11.93], [1.41, 11.96, 13.94], [2.83, 13.96, 13.94], [2.83, 9.96, 13.94], [1.41, 15.96, 13.94], [4.24, 9.96, 15.94], [0.0, 11.97, 15.94], [0.0, 15.97, 15.94], [4.24, 13.97, 15.95], [1.41, 15.97, 17.94], [2.83, 9.97, 17.94], [2.83, 13.97, 17.94], [1.41, 11.98, 17.95], [4.24, 13.98, 19.94], [5.65, 15.98, 19.95], [0.0, 11.98, 19.95], [4.24, 9.98, 19.95], [1.41, 11.99, 21.95], [2.83, 13.99, 21.95], [2.83, 9.99, 21.95], [1.41, 15.99, 21.95], [4.22, 9.98, 23.96], [5.64, 11.99, 23.93], [5.64, 15.98, 23.93], [4.21, 13.99, 23.97], [1.43, 15.98, 25.93], [2.85, 9.98, 26.01], [2.85, 13.97, 26.03], [1.42, 11.98, 25.95], [4.07, 13.99, 28.16], [5.26, 7.98, 27.52], [5.25, 11.97, 27.54], [4.06, 9.97, 28.16], [1.65, 8.39, 52.85], [2.6, 6.79, 51.31], [1.65, 8.39, 49.77], [2.6, 6.79, 46.72], [1.65, 8.39, 45.18], [2.6, 6.79, 43.64], [1.65, 8.39, 40.55], [2.6, 6.79, 39.0], [1.65, 8.39, 37.46], [2.63, 6.79, 34.37], [1.67, 8.39, 32.84], [2.62, 6.79, 31.29], [1.65, 11.59, 52.85], [2.6, 9.99, 51.31], [1.65, 11.59, 49.77], [2.6, 9.99, 46.72], [1.65, 11.59, 45.18], [2.6, 9.99, 43.64], [1.65, 11.59, 40.55], [2.6, 9.99, 39.0], [1.65, 11.59, 37.46], [2.62, 9.99, 34.37], [1.67, 11.59, 32.84], [2.61, 9.99, 31.3], [4.48, 9.99, 52.85], [5.42, 8.39, 51.31], [4.48, 9.99, 49.77], [5.42, 8.39, 46.72], [4.47, 9.99, 45.18], [5.42, 8.39, 43.64], [4.47, 9.99, 40.55], [5.42, 8.39, 39.0], [4.48, 9.99, 37.46], [5.44, 8.39, 34.36], [4.49, 9.99, 32.82], [5.45, 8.39, 31.28], [1.65, 14.79, 52.85], [2.6, 13.19, 51.31], [1.65, 14.79, 49.77], [2.6, 13.19, 46.72], [1.65, 14.79, 45.18], [2.6, 13.19, 43.64], [1.65, 14.79, 40.55], [2.6, 13.19, 39.0], [1.65, 14.79, 37.46], [2.63, 13.19, 34.37], [1.68, 14.79, 32.83], [2.62, 13.19, 31.29], [4.48, 13.19, 52.85], [5.42, 11.59, 51.31], [4.48, 13.19, 49.77], [5.42, 11.59, 46.72], [4.47, 13.19, 45.18], [5.42, 11.59, 43.64], [4.47, 13.19, 40.55], [5.42, 11.59, 39.0], [4.48, 13.19, 37.46], [5.44, 11.59, 34.36], [4.5, 13.2, 32.82], [5.45, 11.6, 31.28], [1.65, 1.98, 52.85], [2.6, 0.38, 51.31], [1.65, 1.98, 49.77], [2.6, 0.38, 46.72], [1.65, 1.98, 45.18], [2.6, 0.38, 43.64], [1.65, 1.98, 40.55], [2.6, 0.38, 39.0], [1.65, 1.98, 37.46], [2.64, 0.38, 34.37], [1.69, 1.98, 32.83], [2.63, 0.38, 31.29], [4.48, 0.38, 52.85], [5.42, 14.79, 51.31], [4.48, 0.38, 49.77], [5.42, 14.79, 46.72], [4.47, 0.38, 45.18], [5.42, 14.79, 43.64], [4.47, 0.38, 40.55], [5.42, 14.79, 39.0], [4.48, 0.38, 37.46], [5.45, 14.79, 34.36], [4.51, 0.38, 32.82], [5.46, 14.8, 31.29], [1.65, 5.18, 52.85], [2.6, 3.58, 51.31], [1.65, 5.18, 49.77], [2.6, 3.58, 46.72], [1.65, 5.18, 45.18], [2.6, 3.58, 43.64], [1.65, 5.18, 40.55], [2.6, 3.58, 39.0], [1.65, 5.18, 37.46], [2.64, 3.58, 34.36], [1.69, 5.19, 32.83], [2.63, 3.59, 31.28], [4.48, 3.58, 52.85], [5.42, 1.98, 51.31], [4.48, 3.58, 49.77], [5.42, 1.98, 46.72], [4.47, 3.58, 45.18], [5.42, 1.98, 43.64], [4.47, 3.58, 40.55], [5.42, 1.98, 39.0], [4.48, 3.58, 37.46], [5.46, 1.98, 34.36], [4.51, 3.58, 32.82], [5.47, 1.98, 31.29], [4.48, 6.79, 52.85], [5.42, 5.18, 51.31], [4.48, 6.79, 49.77], [5.42, 5.18, 46.72], [4.47, 6.79, 45.18], [5.42, 5.19, 43.64], [4.47, 6.79, 40.55], [5.42, 5.18, 39.0], [4.48, 6.79, 37.46], [5.45, 5.19, 34.36], [4.5, 6.79, 32.82], [5.47, 5.18, 31.29]], "largest_force_eV_per_A": 0.022}, "run_times": ["structure search with the learned potential PET-MAD and D3 (208 atoms): 314 s on 16 vCPUs (AMD EPYC).", "r²SCAN+rVV10 potentials and edges of a bulk crystal in our DFT code, 2 runs (4 to 6 atoms): 5 to 7 s each on 16 vCPUs (Intel Xeon).", "HSE06 band edges of a bulk crystal in our DFT code, 2 runs (4 to 6 atoms): 6 to 9 s each on 16 vCPUs (AMD EPYC).", "r²SCAN+rVV10 relaxation of a slab in our DFT code, 3 runs (88 to 208 atoms): 144 to 614 s each on 16 vCPUs (AMD EPYC).", "r²SCAN+rVV10 single point of a slab in our DFT code, 3 runs (88 to 208 atoms): 78 to 392 s each on 16 vCPUs (AMD EPYC, Intel Xeon)."]}